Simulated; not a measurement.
{"material": "P4mm BaTiO₃(110) on I4/mmm Ba₂ZrO₄(001)", "family": "junctions of semiconductors and insulators", "design": {"substrate": "Ba2ZrO4", "film": "BaTiO3", "fit": 1}, "method": "One abrupt interface between two stoichiometric slabs in vacuum, at 0 K, with the film strained to the substrate. Indices are on the axes of each space group's standard setting. Each crystal was relaxed beforehand in r²SCAN+rVV10 in VASP. The learned potential PET-MAD ranked its faces and endings, and with D3 chose the arrangement, and but for magnetic metals and some other magnets set the film's thinning and inner displacements and each slab's far face, which DFT holds as they are. r²SCAN+rVV10 in our DFT code (PAW, 480 eV, dipole correction) relaxed up to 6 Å on each side of the interface, and the same atoms of each slab alone, for up to three pairs of endings. The values are those of the pair with the highest work of separation less the cost of its two cuts, which is the potential's less what the bare slabs gain in DFT. Band edges are those of the unstrained bulk crystals in HSE06, plus any spin–orbit shift from r²SCAN in VASP, lined up by the atoms' potentials in each slab's middle, and followed to the interface along any field there.", "check_against_measurements": {"summary": "The valence offsets were compared with published measurements on 103 pairs, whatever face was measured, and the conduction offsets on 40, many of them derived from measured gaps. They were 0.91 and 0.93 eV off (root mean square). Half of the valence offsets were within 0.38 eV, but 19 missed by over 1 eV, and the worst by 3.9 eV. Sorted afterwards, those with a face that is said to be made neutral by a partly filled plane, or with a warning of a field, did no better than predicting no change, and those with a gap of over 6 eV were about 1.2 eV off. The work and the dipole are unchecked. About a fifth of the library was added after this comparison: most of its magnets, ordered alloys and semimetals, every crystal of over 24 atoms, and those with Pr, Nd or a noble gas.", "properties": {"valence offset": {"bar": "missed, with a mean error in a change of 0.92 eV, against a bar of 0.35 and 1.76 for predicting no change", "least_change_taken_as_resolved": "0.95 eV"}, "conduction offset": {"bar": "missed, with a mean error in a change of 0.70 eV, against a bar of 0.35 and 1.42 for predicting no change", "least_change_taken_as_resolved": "0.95 eV"}}}, "known_limit": "Our DFT code often warns that a k-mesh, which is shifted off Γ, lacks the crystal's symmetry. For 107 bulk crystals with that warning, the HSE06 gaps were within 0.1 eV of VASP's. Its effect on the slabs is untested.", "warnings": ["Nothing tests how far the two crystals would react in time, or whether this interface could be grown. Other faces, endings or oxygen contents can give very different values."], "caution": "Some of these results are doubtful; see the notes after them.", "substrate": {"formula": "Ba2ZrO4", "space_group": "I4/mmm", "lattice_lengths_A": [4.182, 4.182, 13.431], "face": "(001)", "cells_in_the_ending": 1, "outer_planes_before_relaxing": "BaO, ZrO₂ at 2.1 Å", "on_the_relaxed_bare_face": "each element's outermost atom lies at a depth of 0.0 Å for O, 0.1 Å for Ba and 2.1 Å for Zr", "hse06_gap_eV": 4.61, "r2scan_rvv10_gap_without_spin_orbit_coupling_eV": 3.61, "spin_orbit_coupling_included": true, "bare_ionisation_energy_eV": 4.75, "bare_electron_affinity_eV": 0.14}, "film": {"formula": "BaTiO3", "space_group": "P4mm", "lattice_lengths_A": [3.976, 3.976, 4.038], "face": "(110)", "cells_in_the_ending": 1, "outer_planes_before_relaxing": "O, BaTiO at 1.4 Å, O₂ at 2.8 Å (the cut goes through a plane of O₂, and leaves it partly filled, with O)", "on_the_relaxed_bare_face": "each element's outermost atom lies at a depth of 0.0 Å for O, 1.0 Å for Ba and 1.3 Å for Ti", "note": "The lattice lengths are the unstrained crystal's, and the bare levels the strained film's.", "hse06_gap_eV": 3.28, "r2scan_rvv10_gap_without_spin_orbit_coupling_eV": 2.21, "spin_orbit_coupling_included": true, "bare_ionisation_energy_eV": 6.9, "bare_electron_affinity_eV": 3.62}, "fit": "3 cells of BaTiO₃(110) on 4 of Ba₂ZrO₄(001), with [001] along [010], in 69.9 Å² and 189 atoms; the film is strained by +3.6% and −0.9% in the plane and −0.6% along its normal", "values": {"valence_offset_eV": -1.02, "conduction_offset_eV": -2.34, "work_of_separation_J_per_m2": 0.71, "shortest_distance_across_A": 2.53, "interface_dipole_eV": 1.13, "alignment": "staggered (type II), with the lower conduction edge in BaTiO₃ and the higher valence edge in Ba₂ZrO₄"}, "standard_errors": {}, "definitions": {"valence_offset_eV": "The film's valence edge less the substrate's.", "conduction_offset_eV": "The film's conduction edge less the substrate's.", "work_of_separation_J_per_m2": "The energy to part the interface into two relaxed slabs, with the film still strained.", "shortest_distance_across_A": "The shortest distance between an atom of the substrate and one of the film.", "interface_dipole_eV": "How far joining raises the film's levels against the substrate's, from where a common vacuum level puts them."}, "search": ["the learned potential PET-MAD, with D3's dispersion, relaxed 32 placings, and has a work of separation of 0.86 J/m² for this one", "Ba₂ZrO₄ ends, before relaxing and in one cell of its face, in BaO, ZrO₂ at 2.1 Å", "BaTiO₃ ends, before relaxing and in one cell of its face, in O, BaTiO at 1.4 Å, O₂ at 2.8 Å (the cut goes through a plane of O₂, and leaves it partly filled, with O)"], "other_endings": [], "bonding": "shortest distance across 2.53 Å (O–Ba, the film's atom first); contacts within 1.17 times their covalent radii and 0.7 Å of both atoms' shortest: O–Ba 4.3 per nm² at 2.53–2.80 Å, Ba–O 2.9 per nm² at 2.73–2.79 Å, Ti–Ba 1.4 per nm² at 4.00 Å", "structure": {"cell_A": [[4.182, 0.0, 0.0], [0.0, 16.726, 0.0], [0.0, 0.0, 53.76]], "symbols": "O Ba Zr O O Ba O O Ba Zr O O Ba O O Ba Zr O O Ba O O Ba Zr O O Ba O O Ba Zr O O Ba O O Ba Zr O O Ba O O Ba Zr O O Ba O O Ba Zr O O Ba O O Ba Zr O O Ba O O Ba Zr O O Ba O O Ba Zr O O Ba O O Ba Zr O O Ba O O Ba Ti O O O Ba Ti O O O Ba Ti O O O Ba Ti O O O Ba Ti O O O Ba Ti O O O Ba Ti O O O Ba Ti O O O Ba Ti O O O Ba Ti O O O Ba Ti O O O Ba Ti O O O Ba Ti O O O Ba Ti O O O Ba Ti O O O Ba Ti O O O Ba Ti O O O Ba Ti O O O Ba Ti O O O Ba Ti O O O Ba Ti O O", "substrate_atoms": 84, "positions_from_the_learned_potential_A": [[4.17, 0.0, 7.38], [2.09, 2.09, 7.49], [4.18, 0.0, 9.44], [2.09, 16.72, 9.44], [4.18, 2.09, 9.45], [2.09, 2.09, 11.45], [4.18, 0.01, 11.59], [2.09, 2.09, 14.05], [0.0, 0.0, 14.19], [2.09, 2.09, 16.17], [0.0, 2.09, 16.17], [2.09, 0.0, 16.17], [0.0, 0.0, 18.15], [2.09, 2.09, 18.29], [0.01, 16.63, 20.84], [2.09, 2.04, 20.89], [0.01, 0.04, 23.01], [2.1, 16.72, 22.99], [0.01, 2.1, 22.76], [2.1, 2.31, 24.83], [0.0, 0.41, 25.09], [4.17, 4.19, 7.38], [2.09, 6.28, 7.49], [4.18, 4.18, 9.44], [2.09, 4.18, 9.44], [4.18, 6.27, 9.45], [2.09, 6.27, 11.45], [4.18, 4.19, 11.59], [2.09, 6.27, 14.05], [0.0, 4.18, 14.19], [2.09, 6.27, 16.17], [0.0, 6.27, 16.17], [2.09, 4.18, 16.17], [0.0, 4.18, 18.15], [2.09, 6.27, 18.29], [0.01, 4.12, 20.62], [2.1, 6.3, 20.85], [0.01, 4.18, 22.74], [2.1, 4.15, 22.75], [0.01, 6.25, 22.64], [2.1, 6.12, 24.81], [0.0, 4.23, 24.77], [4.17, 8.37, 7.38], [2.09, 10.46, 7.49], [4.18, 8.37, 9.44], [2.09, 8.36, 9.44], [4.18, 10.46, 9.45], [2.09, 10.45, 11.45], [4.18, 8.37, 11.59], [2.09, 10.45, 14.05], [0.0, 8.36, 14.19], [2.09, 10.45, 16.17], [0.0, 10.45, 16.17], [2.09, 8.36, 16.17], [0.0, 8.36, 18.15], [2.09, 10.45, 18.29], [0.01, 8.46, 20.71], [2.1, 10.46, 20.94], [0.01, 8.31, 22.87], [2.1, 8.34, 22.81], [0.01, 10.43, 22.97], [2.09, 10.3, 24.83], [0.01, 8.07, 24.91], [4.17, 12.55, 7.38], [2.09, 14.64, 7.49], [4.18, 12.55, 9.44], [2.09, 12.54, 9.44], [4.18, 14.64, 9.45], [2.09, 14.64, 11.45], [4.18, 12.55, 11.59], [2.09, 14.64, 14.05], [0.0, 12.54, 14.19], [2.09, 14.64, 16.17], [0.0, 14.64, 16.17], [2.09, 12.54, 16.17], [0.0, 12.54, 18.15], [2.09, 14.64, 18.29], [0.0, 12.61, 20.87], [2.09, 14.64, 20.99], [0.01, 12.53, 23.03], [2.1, 12.54, 22.98], [0.01, 14.65, 23.14], [2.1, 14.65, 24.95], [0.0, 12.47, 25.15], [2.09, 16.04, 46.38], [0.09, 0.7, 45.41], [2.27, 14.86, 45.1], [4.11, 14.58, 45.17], [2.05, 13.13, 43.95], [2.11, 16.01, 43.7], [0.11, 14.71, 42.4], [2.29, 0.82, 42.45], [4.1, 0.78, 42.45], [2.09, 16.1, 41.03], [2.09, 13.32, 41.03], [0.1, 0.77, 39.63], [2.27, 14.71, 39.63], [4.1, 14.71, 39.63], [2.09, 13.32, 38.24], [2.09, 16.1, 38.23], [0.1, 14.71, 36.84], [2.27, 0.77, 36.84], [4.1, 0.77, 36.84], [2.09, 16.1, 35.44], [2.09, 13.32, 35.44], [0.1, 0.77, 34.04], [2.27, 14.71, 34.04], [4.1, 14.71, 34.04], [2.1, 13.3, 32.59], [2.08, 16.08, 32.68], [0.11, 14.69, 31.34], [2.28, 0.8, 31.2], [4.07, 0.75, 31.22], [2.09, 15.95, 30.01], [2.02, 13.03, 29.66], [0.05, 0.49, 27.93], [2.27, 14.71, 28.73], [4.1, 14.53, 28.6], [2.04, 15.71, 27.25], [2.09, 10.47, 46.38], [0.09, 11.85, 45.41], [2.27, 9.29, 45.1], [4.11, 9.0, 45.17], [2.05, 7.56, 43.95], [2.11, 10.43, 43.7], [0.11, 9.14, 42.4], [2.29, 11.97, 42.45], [4.1, 11.93, 42.45], [2.09, 10.53, 41.03], [2.09, 7.74, 41.03], [0.1, 11.92, 39.63], [2.27, 9.13, 39.63], [4.1, 9.14, 39.63], [2.09, 7.74, 38.24], [2.09, 10.53, 38.23], [0.1, 9.13, 36.84], [2.27, 11.92, 36.84], [4.1, 11.92, 36.84], [2.09, 10.53, 35.44], [2.09, 7.74, 35.44], [0.1, 11.92, 34.04], [2.27, 9.13, 34.04], [4.1, 9.14, 34.04], [2.11, 7.72, 32.58], [2.08, 10.51, 32.69], [0.11, 9.11, 31.3], [2.29, 11.92, 31.24], [4.08, 11.89, 31.24], [2.13, 10.34, 30.04], [2.04, 7.49, 29.66], [0.05, 11.86, 27.98], [2.29, 9.21, 28.67], [4.1, 8.98, 28.55], [2.07, 10.39, 27.33], [2.09, 4.89, 46.38], [0.09, 6.27, 45.41], [2.27, 3.71, 45.1], [4.11, 3.43, 45.17], [2.05, 1.98, 43.95], [2.11, 4.86, 43.7], [0.11, 3.56, 42.4], [2.29, 6.4, 42.45], [4.1, 6.35, 42.45], [2.09, 4.95, 41.03], [2.09, 2.16, 41.03], [0.1, 6.35, 39.63], [2.27, 3.56, 39.63], [4.1, 3.56, 39.63], [2.09, 2.16, 38.24], [2.09, 4.95, 38.23], [0.1, 3.56, 36.84], [2.27, 6.35, 36.84], [4.1, 6.35, 36.84], [2.09, 4.95, 35.44], [2.09, 2.16, 35.44], [0.1, 6.35, 34.04], [2.27, 3.56, 34.04], [4.1, 3.56, 34.04], [2.1, 2.17, 32.58], [2.08, 4.95, 32.65], [0.12, 3.5, 31.25], [2.28, 6.35, 31.25], [4.09, 6.3, 31.19], [2.11, 4.8, 29.94], [2.02, 1.92, 29.65], [0.07, 6.22, 28.29], [2.27, 3.61, 28.58], [4.07, 3.33, 28.43], [2.04, 4.76, 27.21]], "relaxed_positions_A": [[4.17, 0.0, 7.38], [2.09, 2.09, 7.49], [4.18, 0.0, 9.44], [2.09, 16.72, 9.44], [4.18, 2.09, 9.45], [2.09, 2.09, 11.45], [4.18, 0.01, 11.59], [2.09, 2.09, 14.05], [0.0, 0.0, 14.19], [2.09, 2.09, 16.17], [0.0, 2.09, 16.17], [2.09, 0.0, 16.17], [0.0, 0.0, 18.15], [2.09, 2.09, 18.29], [0.0, 16.62, 20.86], [2.09, 2.04, 20.88], [0.0, 0.04, 23.01], [2.09, 16.72, 23.01], [0.0, 2.09, 22.79], [2.1, 2.31, 24.82], [-0.0, 0.38, 25.12], [4.17, 4.19, 7.38], [2.09, 6.28, 7.49], [4.18, 4.18, 9.44], [2.09, 4.18, 9.44], [4.18, 6.27, 9.45], [2.09, 6.27, 11.45], [4.18, 4.19, 11.59], [2.09, 6.27, 14.05], [0.0, 4.18, 14.19], [2.09, 6.27, 16.17], [0.0, 6.27, 16.17], [2.09, 4.18, 16.17], [0.0, 4.18, 18.15], [2.09, 6.27, 18.29], [0.0, 4.11, 20.64], [2.09, 6.3, 20.84], [0.0, 4.18, 22.75], [2.09, 4.16, 22.76], [0.0, 6.25, 22.66], [2.1, 6.13, 24.79], [-0.0, 4.22, 24.79], [4.17, 8.37, 7.38], [2.09, 10.46, 7.49], [4.18, 8.37, 9.44], [2.09, 8.36, 9.44], [4.18, 10.46, 9.45], [2.09, 10.45, 11.45], [4.18, 8.37, 11.59], [2.09, 10.45, 14.05], [0.0, 8.36, 14.19], [2.09, 10.45, 16.17], [0.0, 10.45, 16.17], [2.09, 8.36, 16.17], [0.0, 8.36, 18.15], [2.09, 10.45, 18.29], [0.0, 8.46, 20.74], [2.1, 10.46, 20.93], [0.01, 8.31, 22.87], [2.1, 8.34, 22.83], [0.01, 10.44, 22.98], [2.1, 10.3, 24.82], [0.01, 8.08, 24.93], [4.17, 12.55, 7.38], [2.09, 14.64, 7.49], [4.18, 12.55, 9.44], [2.09, 12.54, 9.44], [4.18, 14.64, 9.45], [2.09, 14.64, 11.45], [4.18, 12.55, 11.59], [2.09, 14.64, 14.05], [0.0, 12.54, 14.19], [2.09, 14.64, 16.17], [0.0, 14.64, 16.17], [2.09, 12.54, 16.17], [0.0, 12.54, 18.15], [2.09, 14.64, 18.29], [0.0, 12.6, 20.9], [2.09, 14.64, 20.98], [0.0, 12.53, 23.03], [2.1, 12.54, 23.02], [0.01, 14.65, 23.15], [2.1, 14.66, 24.93], [0.01, 12.46, 25.19], [2.09, 16.04, 46.39], [0.09, 0.7, 45.42], [2.27, 14.86, 45.11], [4.11, 14.58, 45.18], [2.05, 13.13, 43.95], [2.11, 16.01, 43.71], [0.11, 14.71, 42.4], [2.28, 0.82, 42.45], [4.09, 0.78, 42.46], [2.09, 16.1, 41.04], [2.09, 13.31, 41.03], [0.1, 0.77, 39.64], [2.27, 14.71, 39.64], [4.1, 14.71, 39.64], [2.09, 13.31, 38.24], [2.09, 16.1, 38.24], [0.1, 14.71, 36.84], [2.27, 0.77, 36.84], [4.1, 0.77, 36.84], [2.09, 16.1, 35.45], [2.09, 13.31, 35.44], [0.1, 0.77, 34.05], [2.27, 14.71, 34.05], [4.1, 14.71, 34.05], [2.1, 13.3, 32.6], [2.08, 16.08, 32.7], [0.11, 14.7, 31.34], [2.28, 0.8, 31.19], [4.08, 0.75, 31.25], [2.1, 15.94, 30.03], [2.02, 13.02, 29.67], [0.04, 0.49, 27.85], [2.27, 14.72, 28.75], [4.1, 14.55, 28.63], [2.05, 15.72, 27.28], [2.09, 10.47, 46.39], [0.09, 11.85, 45.42], [2.27, 9.29, 45.11], [4.11, 9.0, 45.18], [2.05, 7.56, 43.95], [2.11, 10.43, 43.71], [0.11, 9.13, 42.4], [2.28, 11.97, 42.45], [4.09, 11.93, 42.46], [2.09, 10.53, 41.04], [2.09, 7.74, 41.03], [0.1, 11.92, 39.64], [2.27, 9.13, 39.64], [4.1, 9.13, 39.64], [2.09, 7.74, 38.24], [2.09, 10.53, 38.24], [0.1, 9.13, 36.84], [2.27, 11.92, 36.84], [4.1, 11.92, 36.84], [2.09, 10.53, 35.45], [2.09, 7.74, 35.44], [0.1, 11.92, 34.05], [2.27, 9.13, 34.05], [4.1, 9.13, 34.05], [2.1, 7.72, 32.59], [2.08, 10.5, 32.71], [0.11, 9.11, 31.31], [2.29, 11.93, 31.24], [4.08, 11.9, 31.26], [2.13, 10.34, 30.07], [2.04, 7.49, 29.68], [0.04, 11.87, 27.92], [2.28, 9.22, 28.68], [4.1, 8.99, 28.58], [2.07, 10.4, 27.35], [2.09, 4.89, 46.39], [0.09, 6.27, 45.42], [2.27, 3.71, 45.11], [4.11, 3.43, 45.18], [2.05, 1.98, 43.95], [2.11, 4.86, 43.71], [0.11, 3.56, 42.4], [2.28, 6.4, 42.45], [4.09, 6.35, 42.46], [2.09, 4.95, 41.04], [2.09, 2.16, 41.03], [0.1, 6.35, 39.64], [2.27, 3.56, 39.64], [4.1, 3.56, 39.64], [2.09, 2.16, 38.24], [2.09, 4.95, 38.24], [0.1, 3.56, 36.84], [2.27, 6.35, 36.84], [4.1, 6.35, 36.84], [2.09, 4.95, 35.45], [2.09, 2.16, 35.44], [0.1, 6.35, 34.05], [2.27, 3.56, 34.05], [4.1, 3.56, 34.05], [2.09, 2.17, 32.6], [2.08, 4.94, 32.67], [0.11, 3.5, 31.26], [2.29, 6.35, 31.25], [4.09, 6.3, 31.21], [2.12, 4.8, 29.97], [2.02, 1.92, 29.67], [0.07, 6.23, 28.27], [2.27, 3.63, 28.59], [4.08, 3.36, 28.48], [2.06, 4.81, 27.26]], "largest_force_eV_per_A": 0.055}, "notes_on_the_results": {"warnings": ["In the slab of BaTiO₃, the elements' potentials have shifted from the bulk's by amounts that differ by 0.33 eV, and their mean places its edges.", "BaTiO₃'s bare levels, and so the dipole, are those of its partly filled plane, and may be far from a real surface's. So may the line-up, where the crystals hardly bond."]}, "run_times": ["structure search with the learned potential PET-MAD and D3 (189 atoms): 262 s on 16 vCPUs (Intel Xeon).", "r²SCAN+rVV10 potentials and edges of a bulk crystal in our DFT code, 2 runs (5 to 7 atoms): 7 to 8 s each on 16 vCPUs (AMD EPYC, Intel Xeon).", "HSE06 band edges of a bulk crystal in our DFT code, 2 runs (5 to 7 atoms): 9 to 14 s each on 16 vCPUs (AMD EPYC, Intel Xeon).", "r²SCAN+rVV10 relaxation of a slab in our DFT code, 3 runs (84 to 189 atoms): 88 to 952 s each on 16 vCPUs (AMD EPYC, Intel Xeon).", "r²SCAN+rVV10 single point of a slab in our DFT code, 3 runs (84 to 189 atoms): 50 to 393 s each on 16 vCPUs (AMD EPYC, Intel Xeon)."]}